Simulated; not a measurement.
{"property": "local vibrational modes of a defect", "host": "crystalline InGaZnO₄, with Ga and Zn ordered in rows", "formula": "InGaZnO4", "defect": "Hf on a site of In paired with an interstitial O", "symbol": "Hf_In–O_i", "charge": "+1", "space_group_of_the_host": "P2/m", "series": ["Local modes of an interstitial O paired with another defect, in crystalline InGaZnO₄, with Ga and Zn ordered in rows", "Local modes of Hf_In–O_i in crystalline InGaZnO₄, with Ga and Zn ordered in rows, by charge", "Local modes of Hf_In–O_i(+1) across hosts"], "method": "Every value is calculated by DFT, and not measured, in the plane-wave PAW program VASP 6.6.1, and is in the meta-GGA r²SCAN unless it's under another method's name. The cell has 84 sites, on the lattice of r²SCAN in our DFT code, with one mean-value k-point, a cutoff of 500 eV and the PAW files Ga_d_GW, Hf_sv_GW, In_d, O_GW_new and Zn_GW. Its charge has a uniform background, and its forces no correction for that. Each run began with a rough one in PBEsol, from neutral atoms, whose mismatch in charge can set off a BRMIX warning there. The form and spin that it starts from were the lowest at this charge in HSE06, in a search of many sites, shapes and spins in our DFT code, on an earlier build, in which this charge is stable for some Fermi levels. That leaves out states whose carrier spreads into the host's bands. Such a search misses a lower form in about 4% of cases. r²SCAN relaxed that start, and moved the light atom (O#1) by ±0.02 Å along three axes. The other force constants began as the perfect supercell's in r²SCAN, with guessed springs for new bonds. Those that a local mode needs were then calculated, by further moves along it, until at least 95% of it lay along calculated moves. That analysis is by our own code. To compare methods, the screened hybrid HSE06 and the GGAs PBEsol and RPBE were each set to relax the defect in that cell, and to move it there along the highest of those modes, up to three (only the highest of a degenerate set), allowing for a small change in their shape. All keep that one lattice. Each method's own would change its values. There is no dispersion term, spin–orbit coupling, temperature or zero-point expansion of the lattice.", "lab_check": "For modes of heavier atoms, r²SCAN passed a check against 45 measured lines in semiconductors, with none in an oxide. It found no mode for one. Its harmonic values of the rest were 2.0% off on average and 9% at worst, and its changes between defects in one host were 8% off, with the right sign in 269 of the 270 that were over 3%. HSE06 was about 2% off, and PBEsol and RPBE 3 to 4% too low. Over both H and heavier atoms, 45 isotope shifts were 4.6% off. Most of the measured lines were read in abstracts, reviews and tables, and no mode in a gap of the host's bands was among them.", "known_error": "In 95 defects in oxides, nitrides and other crystals with wide gaps, a cell of about twice this size changed local modes by 0.5% on average and 2.6% at most, but for one that relaxed otherwise. A 2×2×2 k-mesh changed those of about 120 defects by 0.2% on average and 3% at most. Harder PAW files at 950 eV changed 115 defects' modes by 0.5% on average and 7% at most. Moving every atom changed three defects' by at most 0.2%. A mode near a band's edge can count as local in one cell and not in another, and one can be missed if it's weakly localised, above all in a gap, or if it lies mostly on a displaced neighbour. Under 1,000 cm⁻¹ HSE06's values, which come from its forces, are now and then rough. ", "definitions": "A local mode here lies outside the perfect crystal's phonon bands (over 1% above their top, or in a gap and 2.5% clear of them), and has at least 30% of its kinetic energy on the light atoms and their neighbours. The defect's other atoms may have modes of their own, which are given apart, and only where they were calculated and lie over 2% above the bands. The point group is that of the atoms within about 3 Å of the defect, to 0.05 Å. Modes that it makes degenerate are given as one, at their mean, since the cell's shape and its k-points can split them, and can lower the point group too. Wavenumbers are harmonic unless they're called anharmonic, and are for each element's commonest isotope. Whether a mode shows in infrared absorption or Raman scattering isn't calculated. A light atom's force constants and own wavenumbers are with every other atom held, along its three principal axes, and aren't lines of a spectrum. Its quartiles are those of the wavenumbers among which its kinetic energy along that axis is shared once all atoms move. Inside the host's bands these are rough, since they rest mostly on the perfect crystal's force constants, and are no sharp lines. A small v is a vacancy.", "structure_in_r²SCAN": {"shape": "One Hf lies 0.39 Å from a 6-fold site of In, with 7 O at 2.06 to 2.37 Å. One O lies 0.81 Å from a 4-fold site of O, with 1 O at 1.45 Å, 1 Ga at 1.98 Å and 1 Hf at 2.19 Å. Those two atoms are 2.19 Å apart.", "point_group": "C1, but within 0.15 Å of Cs", "atoms_Å": {"O#1": "0.000 0.000 0.000", "O#2": "-1.204 -0.703 0.407", "Ga#3": "-0.567 -0.331 -1.865", "Hf#4": "1.097 0.627 1.790", "O#5": "1.092 0.629 4.158"}, "largest_force_left_eV/Å": 0.009}, "electrons_in_r²SCAN": {"net_spin_μB": 0, "least_gap_within_one_spin_at_the_k_point_eV": 2.95, "energies_of_other_net_spins_above_it_unrelaxed_eV": {"2 μB": 2.97}}, "top_of_the_host's_phonon_bands_in_r²SCAN": "697 cm⁻¹, from the force constants of a perfect cell of 168 sites. Those lack the long-range field of the longest longitudinal optical waves, which may lie higher, or in a gap. Without that field a gap among the optical bands can also close, and a mode in it then isn't listed.", "local_modes": [{"r²SCAN_wavenumber_cm⁻¹": 982, "degeneracy": 1, "lies": "41% above the host's phonon bands", "motion": "It mainly stretches O#2–O#1.", "shares_of_its_kinetic_energy": {"O#2": 0.53, "O#1": 0.47}, "moves_for_a_longest_of_1": {"O#1": "0.79 0.46 -0.24", "O#2": "-0.79 -0.46 0.41"}, "changes_of_bonds_with_those_moves": {"O#1–O#2": 1.93, "O#1–Hf#4": -0.34}, "isotopes_in_r²SCAN": [{"change": "¹⁸O in place of ¹⁶O at O#1", "wavenumber_cm⁻¹": 957, "shift_cm⁻¹": -25.8}, {"change": "¹⁸O in place of ¹⁶O at O#2", "wavenumber_cm⁻¹": 953, "shift_cm⁻¹": -29.1}], "by_method_cm⁻¹": {"r²SCAN": 982, "HSE06": 1070, "PBEsol": 968, "RPBE": 945, "r²SCAN on a shifted 2×2×2 k-mesh": 985}, "methods'_range_as_%_of_their_mean": 12.6}], "light_atoms_in_r²SCAN": [{"atom": "O#1", "neighbours_Å": {"O#2": 1.452, "Ga#3": 1.977, "Hf#4": 2.191}, "principal_axes": [{"axis": "-0.83 -0.48 0.28", "force_constant_eV/Å²": 30.0, "own_wavenumber_cm⁻¹": 715, "quartiles_cm⁻¹": [270, 520, 980]}, {"axis": "0.25 0.14 0.96", "force_constant_eV/Å²": 14.5, "own_wavenumber_cm⁻¹": 496, "quartiles_cm⁻¹": [460, 480, 540]}, {"axis": "-0.50 0.87 0.01", "force_constant_eV/Å²": 2.74, "own_wavenumber_cm⁻¹": 216, "quartiles_cm⁻¹": [180, 190, 210]}]}], "bonds_by_method_Å": {"O#1–O#2": {"r²SCAN": 1.452, "HSE06": 1.422, "PBEsol": 1.446, "RPBE": 1.464, "r²SCAN on a shifted 2×2×2 k-mesh": 1.452}}, "host_crystal": {"primitive_cell_Å": ["6.6346 0.0248 0.0275", "-1.6479 2.8543 0.0000", "1.6985 0.9806 8.6074"], "supercell_matrices": {"84 sites": [[1, 2, -1], [0, -2, -1], [-1, 2, 0]]}}, "run_times": ["r²SCAN relaxation, force constants and local modes, in VASP, in the small cell (85 atoms): 1,969 s on 16 vCPUs (AMD EPYC).", "HSE06 relaxation and displacements, in VASP, in the small cell (85 atoms): 5,273 s on 32 vCPUs (AMD EPYC).", "PBEsol relaxation and displacements, in VASP, in the small cell (85 atoms): 559 s on 16 vCPUs (AMD EPYC).", "RPBE relaxation and displacements, in VASP, in the small cell (85 atoms): 1,320 s on 16 vCPUs (AMD EPYC).", "r²SCAN relaxation and displacements, in VASP, in the small cell, on a 2×2×2 k-mesh (85 atoms): 1,637 s on 32 vCPUs (AMD EPYC).", "r²SCAN single point at another spin, in VASP, in the small cell (85 atoms): 314 s on 16 vCPUs (Intel Xeon)."]}